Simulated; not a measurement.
{"property": "segregation of a dopant, solute or vacancy to a planar fault", "host": "CdTe", "host_structure": "zinc-blende", "fault": "intrinsic stacking fault on (1 1 1)", "guest": "P on a site of Te, at a charge of −1", "series": ["Guests on sites of Te at the intrinsic stacking fault on (1 1 1) in zinc-blende CdTe"], "definition": "A segregation energy is that of the cell with the guest at a site, less that with it at the reference, 8.1 Å from the fault's middle. A negative one means that the fault binds the guest. The cell has a uniform background of opposite charge, and no free carriers. The record is for this charge alone, which needn't be the stable one. The fault is polar: in r²SCAN an electron's potential energy steps by +0.015 eV across it, as the height rises towards the cation face. So a negative guest lies 0.015 eV higher anywhere above the fault, until free carriers screen the step. Its energies are shifted to count from the crystal on the other side, with the repeated cell's own field taken out. Every method takes r²SCAN's step, so they agree more than they otherwise would.", "method": "r²SCAN, with plane waves and PAW, in a fixed periodic cell of 120 sites, in which the faults lie 19 Å apart and the guest 16.1 Å from its images. The learned potential PET-MAD, which knows no charge, relaxed 20 starts, with the guest or its neighbours pushed off each site. r²SCAN relaxed every atom, from each ideal site, shaken and without symmetry. The plane waves faded out smoothly about a cutoff of 390 eV, with Gaussian smearing of 0.01 eV, and energies are taken to zero width. The k-mesh was 2×2×1, shifted off Γ. The DFT code's search for lower electronic states ran on each final structure, and included magnetic ones. HSE06 and PBEsol repeated the main sites as single points on r²SCAN's structures, at 300 and 300 eV. The structures were scaled by 0.990 for PBEsol, which brings the pure host to that functional's own volume. There is no spin–orbit coupling, and no vibration or temperature. Neighbours are listed out to 3.46 Å, or to 1.22 times the nearest one's distance if that is more.", "known_errors": "No segregation energy has been checked against a measurement. Wider or longer cells moved ten guests' energies by 0.003 eV (3%) on average, and at most by 0.019. A search with about three times the starts, and harder shakes, changed one of 32 cases drawn at random by over 0.01 eV: an interstitial H, by 0.08. None of those guests had a lone pair.", "segregation_energy_on_the_site_nearest_the_fault's_middle_eV": {"r2SCAN": 0.028, "HSE06": 0.025, "PBEsol": 0.03}, "agreement": "The methods agree on the sign. They span 0.005, or 18% of their mean size.", "lowest_site_near_the_fault": {"height_ang": -4.27, "segregation_energy_eV": {"r2SCAN": 0.009, "HSE06": 0.008, "PBEsol": 0.011}}, "sites": [{"height_ang": -0.48, "segregation_energy_eV": {"r2SCAN": 0.028, "HSE06": 0.025, "PBEsol": 0.03}, "r2SCAN": {"without_the_guest": {"stacking": "hexagonal", "neighbours_ang": "4 Cd at 2.842", "bader_charge_e": -0.63}, "neighbours_ang": "4 Cd at 2.510", "move_off_the_site_ang": 0.0, "bader_charge_e": -0.84, "gap_on_a_mesh_that_misses_the_band_edges_eV": 2.04}}, {"height_ang": 3.32, "segregation_energy_eV": {"r2SCAN": 0.027, "HSE06": 0.024, "PBEsol": 0.027}, "r2SCAN": {"without_the_guest": {"stacking": "hexagonal", "neighbours_ang": "4 Cd at 2.841", "bader_charge_e": -0.62}, "neighbours_ang": "4 Cd at 2.509", "move_off_the_site_ang": 0.0, "bader_charge_e": -0.84, "gap_on_a_mesh_that_misses_the_band_edges_eV": 2.04}}, {"height_ang": -4.27, "segregation_energy_eV": {"r2SCAN": 0.009, "HSE06": 0.008, "PBEsol": 0.011}, "r2SCAN": {"without_the_guest": {"stacking": "cubic", "neighbours_ang": "4 Cd at 2.841", "bader_charge_e": -0.62}, "neighbours_ang": "4 Cd at 2.509", "move_off_the_site_ang": 0.0, "bader_charge_e": -0.84, "gap_on_a_mesh_that_misses_the_band_edges_eV": 2.08}}, {"height_ang": 7.11, "segregation_energy_eV": {"r2SCAN": 0.016}, "r2SCAN": {"without_the_guest": {"stacking": "cubic", "neighbours_ang": "4 Cd at 2.839", "bader_charge_e": -0.62}, "neighbours_ang": "4 Cd at 2.508", "move_off_the_site_ang": 0.0, "bader_charge_e": -0.83, "gap_on_a_mesh_that_misses_the_band_edges_eV": 2.08}}, {"height_ang": -8.06, "role": "the reference", "stands_at_eV": 0.0, "r2SCAN": {"without_the_guest": {"stacking": "cubic", "neighbours_ang": "4 Cd at 2.839", "bader_charge_e": -0.62}, "neighbours_ang": "4 Cd at 2.508", "move_off_the_site_ang": 0.0, "bader_charge_e": -0.83, "gap_on_a_mesh_that_misses_the_band_edges_eV": 2.1}}], "clean_fault_r2SCAN": {"energy_mJ_per_m2": 9.3, "expansion_along_the_normal_ang": 0.017, "volume_for_each_site_ang3": 35.28}, "perfect_crystal_r2SCAN": {"space_group": "F-43m (216)", "unstrained_cell_to_which_the_indices_refer": {"a_ang": 6.558, "b_ang": 6.558, "c_ang": 6.558, "alpha": 90.0, "beta": 90.0, "gamma": 90.0}, "bulk_modulus_at_fixed_shape_and_sites_GPa": 40, "unstrained_gap_eV": 1.17}, "structures_r2SCAN": {"about": "The atoms are those nearest the guest, in Å from it, with z along the fault's normal.", "cell_ang": [[13.911, -8.031, 0.0], [0.0, 16.063, 0.0], [0.0, 0.0, 18.946]], "at_a_height_of_-0.48_ang": ["P 0.000 0.000 0.000", "Cd 2.049 1.182 0.837", "Cd 0.000 -2.365 0.837", "Cd -2.050 1.180 0.837", "Cd -0.002 -0.002 -2.512", "Te 2.299 1.326 3.732", "Te 2.310 3.954 0.012", "Te -2.310 3.953 0.013", "Te 4.580 0.022 0.012", "Te -2.301 1.327 3.732", "Te -2.269 -3.979 0.013", "Te -0.001 -2.658 3.732", "Te 2.269 -3.980 0.012", "Te -4.581 0.022 0.012", "Te 2.268 1.309 -3.764", "Te -2.270 1.310 -3.765", "Te 0.000 -2.623 -3.765", "Cd -0.001 -0.002 4.735"], "at_the_reference": ["P 0.000 0.000 0.000", "Cd 0.000 0.000 -2.507", "Cd -2.051 -1.182 0.827", "Cd 2.048 -1.185 0.832", "Cd -0.002 2.366 0.830", "Te -2.308 -1.333 3.717", "Te 0.000 -2.621 -3.750", "Te -0.001 2.665 3.719", "Te -2.270 1.310 -3.750", "Te 2.270 1.310 -3.751", "Te 2.308 -1.333 3.720", "Te 4.579 -0.023 0.016", "Te 2.270 3.978 0.017", "Te -2.311 -3.956 0.017", "Te 2.309 -3.956 0.016", "Te -2.272 3.978 0.016", "Te -4.583 -0.022 0.016"]}, "run_times": ["r²SCAN relaxation of the perfect crystal, in the DFT code (2 atoms): 9 s on 8 vCPUs (AMD EPYC).", "r²SCAN relaxation of a fault, with single points of it and of the perfect crystal, in the DFT code, 2 runs (10 to 28 atoms): 30 to 155 s each on 16 vCPUs (AMD EPYC).", "a search of a guest's sites and forms on the learned potential PET-MAD (120 atoms): 46 s on 16 vCPUs (Intel Xeon).", "r²SCAN runs of the wide cell without a guest, in the DFT code, 2 runs (120 atoms): 43 to 125 s each on 16 vCPUs (AMD EPYC, AMD EPYC 9755).", "r²SCAN relaxation and single point of a guest at one site, in the DFT code, 5 runs (120 atoms): 340 to 1,022 s each on 16 vCPUs (AMD EPYC, Intel Xeon).", "HSE06 single points on r²SCAN's structures, in the DFT code (120 atoms): 80 s on one H100.", "PBEsol search for the perfect crystal's volume, in the DFT code (2 atoms): 4 s on 8 vCPUs (AMD EPYC).", "PBEsol single points on r²SCAN's structures, in the DFT code, 4 runs (120 atoms): 119 to 174 s each on 16 vCPUs (AMD EPYC 9755, Intel Xeon 6975P-C)."]}